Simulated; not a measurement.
{"film": "amorphous In–Hf oxide (In:Hf = 5:1)", "defect": "an oxygen vacancy", "series": "Oxygen vacancies in amorphous In–Hf oxide (In:Hf = 5:1), from site to site", "method": "Plane-wave PAW DFT in our DFT code, at the one k-point (¼, ¼, ¼) and at the film's own fixed lattice. r²SCAN found the structures, with the middle of a smooth cutoff at 330 eV in the searches and then at 540 eV. HSE06, DD-PBE0 and HISS are single points at those structures, at 510 eV. DD-PBE0 has 1/ε∞ = 0.243 of exact exchange, by the film's calculated ε∞, and HISS is a double range-separated hybrid. An even number of electrons was relaxed without spin, and then tested for a lower magnetic state in r²SCAN, but in the hybrids only at saddles with a narrow gap. \"HSE06, relaxed\" is no single point, but has each structure converged again in HSE06. At each charge DFT relaxed starting structures about the site, and for a full shell that stayed there a learned potential proposed more. The lowest form at the site was taken, which needn't be the lowest in the cell. Where hops were searched, it then settled, step by step, into any lower minimum that it reaches with its electrons kept, either over less than 0.2 eV or, if that minimum is no hop away, by a way no higher than its lowest hop. Values are for the settled form unless they say otherwise. A vacancy lies at that O site of the perfect film which is left over when all O are matched to those by the least movement, so it can move while trapped electrons stay on some of the same metals. An ionised one often settles at another site, and its main level then includes that move. Annealing, which wasn't done, would let an ionised one find lower sites and the glass close up further about it, and so raise its levels. Where no other start held two electrons, some moved metals or an O by 1 to 3 Å to make room for them, and how fast such a form arises is unknown. A hop moves an O or H by over 1.5 Å to another site, or changes what an H is bonded to. It keeps any trapped electrons at every minimum and saddle on its way, and in r²SCAN has a barrier back of at least 0.15 eV. Its barrier is r²SCAN's highest saddle over the start, with no zero-point energy or correction for images. Where it has several, those within 0.1 eV of that one were tested too, and some lower ones, as where its prefactor is large. Its rate adds the waiting time over any of them that lengthens the wait by a quarter or more in some method. An untested one may still be the slowest. A rate is along that one way, and counts no time in any minimum but the start. A hop's end may fall further. A single hop may be undone, so these aren't the activation energies of diffusion. Climbing-image nudged elastic bands (NEBs) ran towards the likeliest neighbouring minima. A saddle was sought at each hump, and any that converged was relaxed down both sides, until saddles, or NEBs with no hump, joined the two ends, or a few rounds had run. The lowest hops found are given, with each sort of end in turn. Rates are from harmonic transition-state theory with quantum modes and no thermal expansion, times Skodje and Truhlar's tunnelling factor for a parabolic barrier. A prefactor is one saddle's rate divided by exp(−barrier/kT), so it includes the zero-point energy, which the barrier leaves out. Every method's rate has r²SCAN's prefactor, in which any other mode within 15 cm⁻¹ of zero counts as 15. The modes are the whole cell's, at the lower cutoff. Structures and charges are r²SCAN's. A metal counts as bonded to O and to H within 2.65 and 2.45 Å for In and 2.75 and 2.45 Å for Hf. A bond to O is broken or made if it passes that by 0.15 Å on both sides. Coordinates are in Å from the O, the vacant site, the H or the middle of two H.", "film's_making": "The film is modelled by 6 cubic and periodic cells of 155 atoms, with no surface and no hydrogen of their own. They're fully oxidised (In at +3, Hf at +4), so no cation dopes them, and they have no carriers. A learned potential cooled each from a melt, at 30 K/ps from 1,900 to 700 K, at no pressure. Its cations began mixed at random, and cells so small can't show whether they would separate. 5 more of this film's cells were dropped for beginning to crystallise. r²SCAN relaxed the cells to zero pressure, though a cube keeps a shear stress, mostly of 1 to 2 GPa, and aged them: it put a vacancy (neutral, and +2) or a proton at each O, or a hydride beside each metal atom, relaxed, undid that and relaxed again, and kept forms that were over 0.04 eV lower with no O–O or metal–metal bond. A wider search can still find lower ones. A sputtered or ALD film isn't made so, and its structure may differ.", "known_errors": "A random sample of defects was repeated, across some tens of amorphous oxides of In or Sn with various other cations. At the same structures, 55 r²SCAN barriers differed in VASP by 0.04 eV (root mean square; 5% of their mean). Against the RPA at the same structures, 227 barriers differed by 14% of their mean in r²SCAN, 8% in HSE06, 7% in DD-PBE0 and 18% in HISS (root mean squares). On average r²SCAN's were 7% lower, and HISS's 7% higher. The following tests are of the same methods in amorphous In–Ga–Zn oxides, and not in this film. At 34 sites r²SCAN's search was repeated with twice the effort and another seed. Of their 50 lowest barriers, 37 stayed within 0.05 eV. The rest moved by a median of 24%, and three several-fold, mostly as the defect began in another form. At the full cutoff and with opposite finite differences, 12 hops' r²SCAN prefactors moved by 0.08 of a decade (root mean square; 20%), but the harmonic approximation itself wasn't tested. Converged again in cells eight times as large, in r²SCAN at the lower cutoff, 61 barriers moved by 0.10 eV (root mean square; 12% of their mean), and most where the defect rearranges the film widely. Nine more had saddles whose filled level lay over r²SCAN's conduction edge or within 0.3 eV of it, and at least four of those ionised. Even with their electrons kept at the defect, the nine fell by 25% on average (17% in HSE06 at those structures), and two by over 75%. ", "lab_check": "Nothing that this method gives for defects in this film has been checked against measurements. Against six measured amorphous oxides with Sn or Mg, HSE06's gaps were on average 31% too narrow, and HISS's and DD-PBE0's 12 and 15% off (root mean squares). What follows is of the same method in oxides of In, Ga and Zn alone. We found no measured barrier or rate that is known to be this defect's, so these values are unchecked. Models of films' anneals and transistors' drift that were built on like calculations have missed their tests against measurements.", "cell": {"atoms": "In50 Hf10 O95", "side_Å": 12.53, "film's_density_g/cm³": 7.47}, "site": "cell 6, site 76 (In3), an O that was chosen at random, apart from its cell's others", "charges": [{"charge": "+2", "start": {"vacant_O_site_in_the_perfect_film": {"its_metals_(and_how_many_O_each_has)": "In at 2.06 Å (6 O), In at 2.11 Å (6 O), In at 2.16 Å (7 O)", "Bader_charge_e": -1.29, "electron's_potential_energy_over_the_mean_at_O_eV": 0.36}}, "search": "13 relaxations at neighbouring places, 8 NEBs and 6 saddles", "hops": [{"hop": "the vacancy moves", "saddles_on_the_way": 1, "film's_change": {"furthest_move": "O by 2.04 Å", "move_over_0.5_Å": "6 O", "bonds_broken": "4 In–O", "bonds_made": "4 In–O and 1 Hf–O"}, "saddle": {"its_unstable_mode_moves_most": "O", "moving_O's_metals": "In at 2.01 Å (6 O), In at 2.02 Å (5 O)", "atoms_within_3.5_Å_of_the_moving_O_xyz": "O 0.00 0.00 0.00; In -0.13 0.17 2.00; In -1.23 0.41 -1.54; O 0.91 0.48 -2.38; O 2.67 -0.51 -0.16; In 2.17 1.46 -0.78; O 1.28 -1.70 1.91; In 1.73 -1.44 -1.82; O -0.24 2.33 1.97; In 0.05 -2.97 0.82; O -2.35 0.25 2.07; O 0.50 -2.96 -1.20; O -1.31 2.52 -1.69; O -1.32 -1.20 -2.80; O 1.94 0.69 2.66; In -0.93 3.35 0.30", "imaginary_wavenumber_cm⁻¹": 132}, "end": {"metals_about_the_emptied_site": "In3"}, "end_over_the_start_eV": {"r²SCAN": -0.18, "HSE06": -0.36, "DD-PBE0": -0.35, "HISS": -0.61, "HSE06, relaxed": -0.37}, "barrier_eV": {"r²SCAN": 0.39, "HSE06": 0.31, "DD-PBE0": 0.31, "HISS": 0.22, "HSE06, relaxed": 0.31}, "barrier's_range_across_methods": {"eV": 0.17, "percent_of_their_mean": 54}, "zero-point_change_eV": 0.02, "rates": {"100 °C": {"prefactor_THz": 1.3, "log10_of_the_rate_per_second": {"r²SCAN": 6.9, "HSE06": 8.0, "DD-PBE0": 7.9, "HISS": 9.2, "HSE06, relaxed": 8.0}, "range_in_decades": 2.2}, "250 °C": {"prefactor_THz": 1.5, "log10_of_the_rate_per_second": {"r²SCAN": 8.5, "HSE06": 9.2, "DD-PBE0": 9.2, "HISS": 10.1, "HSE06, relaxed": 9.2}, "range_in_decades": 1.6}, "400 °C": {"prefactor_THz": 1.6, "log10_of_the_rate_per_second": {"r²SCAN": 9.3, "HSE06": 9.9, "DD-PBE0": 9.9, "HISS": 10.6, "HSE06, relaxed": 9.9}, "range_in_decades": 1.2}}}, {"hop": "the vacancy moves", "saddles_on_the_way": 1, "film's_change": {"furthest_move": "O by 3.03 Å", "move_over_0.5_Å": "8 O and 3 In", "bonds_broken": "7 In–O and 2 Hf–O", "bonds_made": "8 In–O and 1 Hf–O"}, "saddle": {"its_unstable_mode_moves_most": "O", "moving_O's_metals": "In at 2.03 Å (5 O), In at 2.16 Å (5 O), In at 2.35 Å (6 O)", "atoms_within_3.5_Å_of_the_moving_O_xyz": "O 0.00 0.00 0.00; In 0.48 1.35 -1.44; In -0.60 -1.59 -1.33; In -1.84 -0.19 1.45; O 2.36 -0.08 1.06; O -0.49 -2.25 1.35; O -0.14 0.02 2.69; O -1.31 0.19 -2.43; O -2.48 -1.27 -0.19; In 1.21 1.53 2.01; O 1.27 -1.28 -2.25; Hf 1.19 -1.65 2.05; Hf 2.76 -0.89 -0.91; O 1.60 2.62 0.29; O -2.02 1.88 1.71; O 2.49 1.17 -1.89", "imaginary_wavenumber_cm⁻¹": 97}, "end": {"metals_about_the_emptied_site": "In2Hf2"}, "end_over_the_start_eV": {"r²SCAN": -0.76, "HSE06": -0.69, "DD-PBE0": -0.69, "HISS": -0.71, "HSE06, relaxed": -0.68}, "barrier_eV": {"r²SCAN": 0.95, "HSE06": 0.92, "DD-PBE0": 0.92, "HISS": 0.9, "HSE06, relaxed": 0.92}, "barrier's_range_across_methods": {"eV": 0.05, "percent_of_their_mean": 5}, "zero-point_change_eV": -0.01, "rates": {"100 °C": {"prefactor_THz": 120.0, "log10_of_the_rate_per_second": {"r²SCAN": 1.3, "HSE06": 1.7, "DD-PBE0": 1.6, "HISS": 1.9, "HSE06, relaxed": 1.7}, "range_in_decades": 0.7}, "250 °C": {"prefactor_THz": 140.0, "log10_of_the_rate_per_second": {"r²SCAN": 5.0, "HSE06": 5.3, "DD-PBE0": 5.3, "HISS": 5.5, "HSE06, relaxed": 5.3}, "range_in_decades": 0.5}, "400 °C": {"prefactor_THz": 140.0, "log10_of_the_rate_per_second": {"r²SCAN": 7.1, "HSE06": 7.3, "DD-PBE0": 7.3, "HISS": 7.4, "HSE06, relaxed": 7.3}, "range_in_decades": 0.4}}}, {"hop": "the vacancy moves", "saddles_on_the_way": 1, "film's_change": {"furthest_move": "O by 2.74 Å", "move_over_0.5_Å": "5 O", "bonds_broken": "4 In–O and 2 Hf–O", "bonds_made": "6 In–O and 1 Hf–O"}, "saddle": {"its_unstable_mode_moves_most": "O", "moving_O's_metals": "In at 2.07 Å (5 O), In at 2.09 Å (5 O), In at 2.18 Å (6 O), Hf at 2.72 Å (7 O)", "atoms_within_3.5_Å_of_the_moving_O_xyz": "O 0.00 0.00 0.00; In 0.46 0.22 -2.01; In 1.58 0.97 0.95; In -1.90 -0.85 0.64; O -0.40 -2.10 1.46; O 2.49 -0.72 -0.16; O 0.89 -2.02 -1.57; Hf 1.27 -2.38 0.38; O -2.31 1.21 0.85; O 2.05 2.10 -0.74; O -2.07 -1.91 -1.15; O 0.33 2.65 1.48; O -0.40 2.11 -2.26", "imaginary_wavenumber_cm⁻¹": 89}, "end": {"metals_about_the_emptied_site": "In2Hf"}, "end_over_the_start_eV": {"r²SCAN": -0.13, "HSE06": -0.08, "DD-PBE0": -0.08, "HISS": -0.09}, "barrier_eV": {"r²SCAN": 0.96, "HSE06": 0.93, "DD-PBE0": 0.93, "HISS": 0.89, "HSE06, relaxed": 0.95}, "barrier's_range_across_methods": {"eV": 0.07, "percent_of_their_mean": 8}, "zero-point_change_eV": -0.02, "rates": {"100 °C": {"prefactor_THz": 54.0, "log10_of_the_rate_per_second": {"r²SCAN": 0.7, "HSE06": 1.2, "DD-PBE0": 1.2, "HISS": 1.7, "HSE06, relaxed": 0.9}, "range_in_decades": 0.9}, "250 °C": {"prefactor_THz": 54.0, "log10_of_the_rate_per_second": {"r²SCAN": 4.5, "HSE06": 4.8, "DD-PBE0": 4.8, "HISS": 5.2, "HSE06, relaxed": 4.6}, "range_in_decades": 0.7}, "400 °C": {"prefactor_THz": 55.0, "log10_of_the_rate_per_second": {"r²SCAN": 6.5, "HSE06": 6.8, "DD-PBE0": 6.8, "HISS": 7.1, "HSE06, relaxed": 6.6}, "range_in_decades": 0.5}}, "notes": ["At the end, relaxing in HSE06 led to another structure, with a move of 0.7 Å, so that has no value."]}]}, {"charge": "0", "start": {"vacant_O_site_in_the_perfect_film": {"its_metals_(and_how_many_O_each_has)": "In at 2.06 Å (6 O), In at 2.11 Å (6 O), In at 2.16 Å (7 O)", "Bader_charge_e": -1.29, "electron's_potential_energy_over_the_mean_at_O_eV": 0.36}, "trapped_electrons": {"of_the_highest_filled_level": "In with 3 O has 33% (and gains 0.90 e)"}}, "search": "14 relaxations at neighbouring places, 13 NEBs and 11 saddles", "ionising": "It can give electrons to the conduction band. In r²SCAN the lowest such way found has its top 0.02 eV over the start. That is only an upper bound, and has no rate, since the band lies well over its true edge at this k-point.", "hops": "None with a converged saddle and its electrons trapped all the way was found within about 3.5 eV, which doesn't show that there is none.", "notes": ["The search went on past any minimum in which its electrons stayed on the same two metals, or in the same lone pair of a Sn, Sb or Ge, and counted that as its own site."]}], "note_on_the_runs": "A run of rough relaxations has up to four, with the time of all and the steps of the longest.", "run_times": ["rough r²SCAN relaxations of a search, in our DFT code, 8 runs (154 atoms): 124 to 1,553 s each on 4 vCPUs (AMD EPYC, Intel Xeon).", "rough r²SCAN bands, with their saddles and descents, in our DFT code, 21 runs (154 atoms): 255 to 7,928 s each on 4 vCPUs (AMD EPYC, Intel Xeon).", "r²SCAN saddle search and single point, in our DFT code, 4 runs (154 atoms): 257 to 586 s each on 8 vCPUs (AMD EPYC, Intel Xeon).", "single points in HSE06, DD-PBE0, HISS, with the search for lower states, in our DFT code, 6 runs (154 atoms): 42 to 60 s each on one H100.", "HSE06 saddle search and single point, in our DFT code, 3 runs (154 atoms): 31 to 37 s each on one H100.", "r²SCAN relaxation and single point, in our DFT code, 3 runs (154 atoms): 276 to 469 s each on 8 vCPUs (AMD EPYC).", "HSE06 relaxation and single point, in our DFT code, 3 runs (154 atoms): 22 to 40 s each on one H100.", "the whole cell's rough r²SCAN force constants, by finite differences, in our DFT code, 4 runs (154 atoms): 165 to 227 s each on one H100."]}